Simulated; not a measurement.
{"reaction": "IrCl(CO)3 + AlH3 → IrH(CO)3 + AlH2Cl", "what": "Exchange of ligands in the gas: Cl on Ir changes places with H on the Al of AlH3.", "about": "One reaction of two uncharged molecules in the gas. The first is a precursor for atomic layer or chemical vapour deposition, a fragment of one or the product of its earlier exchanges, and the other a co-reactant, etchant, by-product or radical that it may meet. Such reactions run where doses overlap, and are only analogues of those on a surface. The reaction was listed by rule, so the same pair may react faster in another way, and its molecules may never have been made. Each is taken as a monomer, though some, such as BH3 and many of Al's, dimerise. Formulas show which atoms are joined, and no multiple bonds.", "method": {"program": "PySCF 2.15.1, in Gaussian basis sets with density fitting. Elements beyond Kr have scalar-relativistic core potentials, and lighter ones no relativity.", "search": "The learned potential OrbMol-v2 searched each molecule's shapes, conformers and spins. It sought the path from random guesses with the bonds half made, and by drawing the free molecules together, and followed each saddle down on both sides. Isomers of one complex are taken to interconvert freely.", "structures": "The lowest few forms of each molecule and the lowest path's saddles were relaxed in ωB97X-D3(BJ), in def2-TZVP with def2-SVP on C and H. So were that path's intermediates, and the reactants' complex and the deepest one where the potential binds them by over 34 kJ/mol, in one whole spin. That functional also gave the harmonic vibrations (by finite differences), the dipoles, the Mayer bond orders and the Hirshfeld charges, whose free atoms are spherical, spin-restricted Hartree–Fock ones.", "energies": "Single points on those structures in def2-TZVPD, with no counterpoise correction. ωB97M-V is the main method, and each molecule has the spin that is lowest in it. Open shells are unrestricted, and so is a singlet saddle, pair's complex or molecule with a partly filled d shell, where ωB97X-D3(BJ) finds that lower. Those states were tested for stability only in that functional, from which the others start. The d⁰ molecules of Cr, Ru and Os were tested too, unless a doubt says otherwise, but are taken as open shells only where all four functionals prefer that by 8 kJ/mol or more, since exact exchange favours it. Other singlet molecules are restricted and untested. r²SCAN has no exact exchange, and usually puts barriers too low. Spin–orbit coupling is left out, but for the levels of free O, OH and halogen atoms, which are from separate first-order PBE0 runs in our DFT code.", "CCSD(T)": "On restricted Hartree–Fock orbitals with a frozen core, in def2-TZVPP, plus MP2's change on going to def2-QZVPP. It isn't extrapolated to a complete basis. Transition metals' outer s and p shells, and the d shells of Ga to Br and In to I, are correlated in these valence bases with no counterpoise correction, which overbinds their saddles and complexes (by up to 26 kJ/mol, or 39%, in a few tests in MP2).", "thermal_terms": "Ideal gases at 1 bar, of rigid rotors with unscaled harmonic vibrations, each in one conformer. The entropy of modes under about 100 cm⁻¹ is damped by Grimme's formula. All the methods share these terms.", "rates": "Transition-state theory from the free reactants over each saddle, with Eckart's tunnelling. That is in series with their meeting, as hard spheres 5 Å across, and with the products' parting, by detailed balance with such a meeting (or for a single product, with its falling apart at kT/h). They're forward rates, in the limit of high pressure, with any complex in a steady state. An error of 10 kJ/mol changes one eightfold at 300 °C. The shared entropies' error can be tenfold too, and isn't in the spread."}, "known_errors": ["Against measurements on small molecules, ωB97M-V missed three of our five marks. Its reaction enthalpies are off by 7 kJ/mol on average (8%) in 27 cases with no transition metal, which passed, and by 20 (24%) in 14 with one, which missed. Its 16 rates of abstraction are off threefold on average, which passed. Its 12 other rates are off twentyfold, and their changes between like cases by 106%, which missed. The worst are its only two of transition metals: Ti(NMe2)4 with NH3 is ten million times too slow, for no known reason, and Fe(CO)4 with H2, which changes spin, 20,000 times too fast. Its 20 activation energies are off by 7 kJ/mol (42%), which missed. In that order CCSD(T), which lacks that Ti case, is off by 6%, 16%, elevenfold, eightfold and 21%. Four more cases have no calculated rate. Nearly all the rates are of silanes and germanes, and none is of Mo, W, Ru, Rh or Ir, nor of an exchange between centres, a silylation, an addition to an oxo or a transfer of O.", "In 47 random cases with a rate, most of them small, a separate search from other random starts gave one over ten times higher in 1 (2%), by 300,000 times, and over ten times lower in 2.", "DFT refines only the potential's lowest saddle for a stage, unless that fails. "], "molecules": {"IrCl(CO)3": {"spin": "singlet", "reacting_bonds": ["Ir–Cl 2.33 Å, order 0.75"], "charges_e": ["Ir -0.00"], "dipole_D": 2.78, "symmetry_number": 2}, "AlH3": {"spin": "singlet", "reacting_bonds": ["Al–H 1.59 Å, order 0.95"], "charges_e": ["Al +0.49"], "dipole_D": 0.0, "symmetry_number": 6}, "IrH(CO)3": {"spin": "singlet", "reacting_bonds": ["Ir–H 1.65 Å, order 0.78"], "charges_e": ["Ir -0.10"], "dipole_D": 0.53, "symmetry_number": 2}, "AlH2Cl": {"spin": "singlet", "reacting_bonds": ["Al–Cl 2.10 Å, order 1.18"], "charges_e": ["Al +0.52"], "dipole_D": 1.3, "symmetry_number": 2}}, "reaction_enthalpy_at_298_K_kJ_mol": {"ωB97M-V": -94.5, "PW6B95-D3(BJ)": -93.5, "PBE0-D3(BJ)": -95.6, "r²SCAN-D4": -98.3, "CCSD(T)": -92.3, "range": "6.0 kJ/mol, 6% of their mean size", "signs": "agree"}, "of_which_zero_point_kJ_mol": 4.2, "reaction_entropy_at_298_K_J_mol_K": 20.6, "ωB97M-V_reaction_free_energy_at_1_bar_kJ_mol": {"100 °C": -102.5, "200 °C": -104.9, "300 °C": -107.3, "400 °C": -109.8}, "paths": [{"whole_spin": "singlet", "tries": 64, "path": "The lowest found. A lower one may exist.", "stages": [{"no_saddle_in_DFT": "On the potential the free reactants can fall together into the products' complex with no barrier. ωB97X-D3(BJ) single points at 27 places on that approach, from +1 to -251 kJ/mol over those molecules in their lowest spins, rise by 19 kJ/mol, so there may be a barrier of up to about that, but a search from their top found no saddle of this reaction."}], "lowest_complexes_found": [{"what": "the products' complex", "enthalpy_over_the_free_reactants_at_298_K_kJ_mol": {"ωB97M-V": -228.2, "PW6B95-D3(BJ)": -216.0, "PBE0-D3(BJ)": -232.4, "r²SCAN-D4": -232.9, "range": "16.9 kJ/mol, 7% of their mean size", "signs": "agree"}, "entropy_at_298_K_J_mol_K": -143.6, "parting": ["Ir–Cl 3.93 Å, order 0.00", "Al–H 1.92 Å, order 0.29"], "forming": ["Ir–H 1.67 Å, order 0.55", "Al–Cl 2.10 Å, order 1.16"], "other_bonds_between_the_two": ["Ir–Al 2.49 Å, order 0.44", "Ir–H 1.74 Å, order 0.35"], "charge_on_the_first_reactants_atoms_e": -0.13}, {"what": "the reactants' complex", "enthalpy_over_the_free_reactants_at_298_K_kJ_mol": {"ωB97M-V": -48.4, "PW6B95-D3(BJ)": -49.0, "PBE0-D3(BJ)": -52.0, "r²SCAN-D4": -53.1, "range": "4.7 kJ/mol, 9% of their mean size", "signs": "agree"}, "entropy_at_298_K_J_mol_K": -138.6, "parting": ["Ir–Cl 2.31 Å, order 0.79", "Al–H 1.60 Å, order 0.93"], "forming": ["Ir–H 3.24 Å, order 0.00", "Al–Cl 3.85 Å, order 0.03"], "other_bonds_between_the_two": ["Ir–Al 2.66 Å, order 0.45"], "charge_on_the_first_reactants_atoms_e": 0.3}]}], "rates": {"no_saddle": "The methods enter only by the reaction's free energy, so their agreement says nothing of the rate's error.", "°C": [100, 200, 300, 400], "log10_rate_constant_cm3_per_molecule_and_s": {"hard spheres": [-9.4, -9.3, -9.3, -9.2]}, "ωB97M-V_log10_chance_per_collision": [0.0, 0.0, 0.0, 0.0], "ωB97M-V_limited_at_300_°C_by": "the reactants' meeting, so this is only a ceiling, and the need to line up can make the real rate far lower"}, "doubts": ["Some of these results are doubtful; see the notes after them."], "notes_on_the_results": {"doubts": ["A stage of the singlet path has no saddle in DFT, and its rate takes that stage to be no bottleneck.", "At 100 °C and 1 bar a complex's free energy in ωB97M-V is 72 kJ/mol under both the free reactants' and the products'. So once collisions have cooled it the pair can be held there, and the products may come far more slowly than this rate, which counts only free reactants."]}, "run_times": ["search over shapes, conformers and spins, with the learned potential OrbMol-v2, 4 runs (4 to 8 atoms): 13 to 33 s each on 4 vCPUs (AMD EPYC, Intel Xeon).", "ωB97X-D3(BJ) relaxations and vibrations, and single points in four functionals, in PySCF, 2 runs (8 atoms): 1,010 to 3,676 s each on 16 vCPUs (AMD EPYC, Intel Xeon).", "ωB97X-D3(BJ) relaxations and vibrations, and single points in four functionals, in PySCF, 2 runs (4 atoms): 15 to 25 s each on 4 vCPUs (AMD EPYC).", "search for a reaction's path, with the learned potential OrbMol-v2 (12 atoms): 223 s on 16 vCPUs (AMD EPYC).", "ωB97X-D3(BJ) single points along a path, and a saddle search from its top, in PySCF (12 atoms): 3,162 s on 8 vCPUs (Intel Xeon).", "ωB97X-D3(BJ) relaxation of a complex, its vibrations, and single points in four functionals, in PySCF, 2 runs (12 atoms): 1,415 to 1,531 s each on 8 vCPUs (AMD EPYC, Intel Xeon).", "CCSD(T) in a triple-zeta basis, and MP2 in that and a quadruple-zeta one, in PySCF, 2 runs (8 atoms): 777 to 1,254 s each on 16 vCPUs (AMD EPYC, Intel Xeon).", "CCSD(T) in a triple-zeta basis, and MP2 in that and a quadruple-zeta one, in PySCF, 2 runs (4 atoms): 7 to 17 s each on 4 vCPUs (AMD EPYC)."]}